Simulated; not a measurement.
{"formula": "Y2Zn3Al", "space_group": "Cm", "property": "plasma frequency and Fermi velocity", "method": {"name": "r²SCAN", "program": "The DFT code and BoltzTraP2 26.3.1", "known_error": "In our tests on 28 metals, its plasma frequencies missed the measured ones by 13% in the median and were mostly too high, most of all in the magnets Fe and FeSn, at 1.7 and 2.6 times the measured."}, "notes": ["BoltzTraP2 interpolated the bands from 3600 irreducible k-points. The sums over the Fermi surface are at 300 K, without spin–orbit coupling. The plasma frequency is Drude's, unscreened. All electrons are taken to have one mean free path λ, which isn't calculated. Correlations that make electrons heavier are left out."], "caution": "The crystal's structure or ground state is in some doubt; see the notes after the results.", "structure": {"cell": {"a": 10.335, "b": 4.452, "c": 7.17, "beta": 133.23}, "sites": [["Y", "2a", 0, 0, 0], ["Y", "2a", 0.0679, 0, 0.5726], ["Zn", "2a", 0.3689, 0, 0.5714], ["Zn", "2a", 0.699, 0, 0.998], ["Zn", "2a", 0.7019, 0, 0.4033], ["Al", "2a", 0.3723, 0, 0.1721]], "relaxed_in": "r²SCAN", "starting_structure": "a guess, made by putting other elements into another crystal's structure, and relaxing or resizing it with learned potentials"}, "values": {"plasma_frequency_eV": 3.42, "rms_fermi_velocity_1e5_m_per_s": 4.39, "resistivity_times_mean_free_path_1e-16_ohm_m2": 19.7, "lowest_plasma_frequency_eV": 3.16, "highest_plasma_frequency_eV": 3.74, "resistivity_times_mean_free_path_along_best_axis_1e-16_ohm_m2": 17.0, "resistivity_times_mean_free_path_along_worst_axis_1e-16_ohm_m2": 22.0}, "ground_state": {"method": "r²SCAN", "program": "dft", "energy_above_hull_meV_per_atom": 0, "magnetic_order": "none"}, "notes_on_the_results": {"notes": ["The plasma frequency is 3.74 eV along b, 3.32 at 14° from the normal to the bc plane and 3.16 at 14° from c, with a root mean square of 3.42. On their own k-mesh, these sums have 0.46 states per eV and atom at the Fermi level.", "The resistivity times λ is 17.0 × 10⁻¹⁶ Ω m² along b, 20.8 at 21° from the normal to the bc plane and 22.0 at 21° from c, with a harmonic mean of 19.7.", "The remaining notes are on the crystal's structure and ground state.", "Learned potentials relaxed some other structures of this formula and put them higher, and DFT didn't calculate them, so one may still be lower."]}, "run_times": {"this_property": ["r²SCAN single point with band energies (6 atoms, 360 k-points, bands at 163 k-points): 33 s on 4 vCPUs (AMD EPYC).", "r²SCAN single point with band energies, 6 runs (6 atoms, 360 k-points): from 13 s (bands at 320 k-points) to 58 s (bands at 3,600 k-points) on 16 vCPUs (AMD EPYC), summing to 2.4 min.", "BoltzTraP2, band interpolation and Boltzmann transport, 3 runs (6 atoms, 4 bands): from 6 s (163 irreducible k-points) to 10 s (1,214 irreducible k-points) on 4 vCPUs (AMD EPYC), summing to 22 s.", "BoltzTraP2, band interpolation and Boltzmann transport (6 atoms, 4 bands, 3,600 irreducible k-points): 46 s on 32 vCPUs (AMD EPYC).", "Together these used 67 vCPU-minutes."]}}